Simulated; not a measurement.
{"formula": "BaCuSbSe3", "space_group": "Pbam", "property": "Bader charges", "method": {"name": "r²SCAN+rVV10, with Bader's analysis of the density", "program": "our DFT code", "known_error": "In our tests on over 100 crystals, our DFT code's and VASP's mean charges of an element differed by 0.01 e in the median, and by about 0.3 e at most, in perchlorates, where our DFT code's match a calculation with all the electrons."}, "notes": ["Sites are numbered by element in the order of the structure's list, and are given only where an element's atoms differ by 0.05 e or more.", "A Bader charge is not an oxidation state: in a salt it's usually smaller, and in an alloy it also counts how the atoms share the space.", "Our own script averages the atoms' charges, and gives any maximum of the density on a bond between two like atoms of a non-metal or metalloid to those atoms.", "The values leave out spin–orbit coupling.", "The remaining notes are on the crystal's structure and ground state.", "r²SCAN+rVV10 puts Cu's and Ag's filled d levels too high, so such a compound's gap is typically 0.6 to 1.1 eV too narrow, and can close."], "values": {"mean_charges_e": {"Ba": 1.45, "Cu": 0.37, "Sb": 0.87, "Se": -0.9}, "charges_of_unlike_sites_e": {"Se1": -0.89, "Se2": -0.84, "Se3": -0.91, "Se4": -0.93}, "mean_basin_volumes_Å3": {"Ba": 26.6, "Cu": 15.0, "Sb": 29.6, "Se": 32.2}}, "structure": {"cell": {"a": 12.059, "b": 12.92, "c": 8.613}, "sites": [["Ba", "4g", 0.006, 0.1648, 0], ["Ba", "4h", 0.1663, 0.5172, 0.5], ["Cu", "8i", 0.2302, 0.3275, 0.243], ["Sb", "4g", 0.1976, 0.5372, 0], ["Sb", "4h", -0.0027, 0.218, 0.5], ["Se", "4g", 0.2376, 0.7374, 0], ["Se", "4h", 0.2166, 0.7635, 0.5], ["Se", "8i", 0.027, 0.3491, 0.274], ["Se", "8i", 0.1617, 0.9919, 0.217]], "relaxed_in": "r²SCAN+rVV10", "starting_structure": "a guess, made by putting other elements into another crystal's structure, and relaxing or resizing it with learned potentials"}, "ground_state": {"method": "r²SCAN+rVV10", "program": "our DFT code", "energy_above_hull_meV_per_atom": 0, "magnetic_order": "none"}, "run_times": {"this_property": ["Our DFT code, r²SCAN+rVV10 single point with Bader charges (48 atoms, 45 k-points): 96 s on 16 vCPUs (Intel Xeon)."]}}